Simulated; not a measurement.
{"property": "nucleation of a metal on a surface: a small cluster, flat against heaped", "metal": "Mg", "atoms": 4, "substrate": "bare Ge(100), with buckled dimers (p(2×2))", "series": ["Mg clusters on bare Ge(100), with buckled dimers (p(2×2)), by the number of atoms", "Clusters of 4 atoms on bare Ge(100), with buckled dimers (p(2×2)), by the metal", "Clusters of 4 Mg atoms, by the substrate"], "slab": "The slab was cut from the bulk crystal, with 7 atomic layers and an H-capped back. The lowest 2 layers and their H are held. Its cell has 72 atoms. The p(2×2) buckling stands in for the real face's closely related c(4×2).", "method": "Plane-wave PAW DFT, with a dipole correction, a 2×2 k-mesh shifted off Γ and 0.03 eV of Gaussian smearing, from which the energies are extrapolated to none. r²SCAN+rVV10 (cutoff 510 eV) chose the structures. PBEsol (510 eV) and rev-vdW-DF2 (510 eV) relaxed those again wherever they give a value, with no wider search. All are on r²SCAN+rVV10's lattice. HSE06+D3(BJ) (510 eV) gives single points on r²SCAN+rVV10's structures. In the DFT code each final energy had a search for lower electronic states with collinear spins, which doesn't try every magnetic order. There is no spin–orbit, zero-point or thermal term, and no vibrations were calculated. The free atom is in each method's lowest state, which needn't be the real atom's.", "search": "The learned potentials PET-MAD-S v1.6.0 and PET-OMat-S v1.0.0 (with D3) and a third one relaxed 538 random, grown and altered starts, some of them as deep as the lone adatom, and any that split or came within 4.3 Å of its periodic image was dropped. r²SCAN+rVV10 at 450 eV on a 1×1 k-mesh shifted off Γ began to relax 28 of their low structures, and went on with 11, of which 4 had the full settings. A potential also chose some of the relaxations' steps, but every structure here ends on DFT's own forces (at most 0.06 eV/Å, or 0.08 in the other relaxed methods).", "definitions": "A cluster is heaped if an atom sits on top of others, or stands over 1.2 Å above one and clearly further from the slab, so an upright one counts. Any other is called flat, and can be tilted, puckered or even three-dimensional. Either may be a saddle. One under which a bond of the slab has parted counts apart, as reacted. Reactions, alloying and defects weren't searched for. But for their difference, the energies are of the lower of flat and heaped, and a positive binding is a gain.", "known_errors": "This method missed our own marks against measurements. In r²SCAN+rVV10, dimers' binding on metals had a median error of 47% (0.09 eV; always guessing the measured median gives 34%), too strong in 6 of 14, with the right sign in 10 of 11 changes over 0.1 eV. Lone atoms' binding, nearly all on metals, had a median error of 26% (0.53 eV; always guessing the measured median gives 15%), too strong in 21 of 26, with the right sign in 48 of 62 changes over 0.1 eV. Whether the flat cluster of six is the lower gave the observed wetting in 50 of 59 pairs, and wrongly said 'wets' in 9 and 'does not wet' in 0, while guessing that metals alone are wetted gets 50. No nitride, silica or passivated face was among these. A search of twice the effort from another seed, on 25 random pairs of this sort, ended over 0.1 eV lower for 8 of 129 structures and as much higher for 1 (by at most 1.2 eV, or 11% of that one's binding against free atoms). It found 6 forms that the first hadn't, and missed 3. With a denser mesh (and a metal one layer thicker) or a wider sheet, the binding per atom of 12 clusters of four against free atoms moved by at most 0.09 eV (2%). Heaped less flat moved by at most 0.11 eV (10% of its mean size), but for one case whose new search missed the lowest heap, by 2.0 eV.", "doubts": ["Some of these results are doubtful; see the notes after them."], "note": "Its flat form's atoms differ in height by 1.9 Å, so that form isn't a level layer. Its heaped form reaches 0.9 Å deeper than the flat one, into the surface or a hollow of it, and so isn't a mound on top.", "energies_eV": {"heaped less flat, for the whole cluster (positive if flat is lower)": {"r²SCAN+rVV10": 1.02, "PBEsol": 0.98, "rev-vdW-DF2": 0.71, "HSE06+D3(BJ)": 0.82}, "binding per atom, against lone adatoms": {"r²SCAN+rVV10": 0.12, "PBEsol": 0.1, "rev-vdW-DF2": 0.06, "HSE06+D3(BJ)": 0.2}, "binding of the last atom, against a lone adatom": {"r²SCAN+rVV10": 0.24, "PBEsol": 0.22, "rev-vdW-DF2": 0.11}, "energy per atom over the bulk metal": {"r²SCAN+rVV10": -0.24, "PBEsol": -0.17, "rev-vdW-DF2": -0.19}, "binding per atom, against free atoms": {"r²SCAN+rVV10": 2.05, "PBEsol": 1.89, "rev-vdW-DF2": 1.57, "HSE06+D3(BJ)": 1.96}, "binding against two clusters, of 2 and 2 atoms": {"r²SCAN+rVV10": 0.31, "PBEsol": 0.36, "rev-vdW-DF2": 0.07, "HSE06+D3(BJ)": 0.39}}, "agreement_on_the_sign": {"heaped less flat, for the whole cluster (positive if flat is lower)": "all 4 methods agree", "binding per atom, against lone adatoms": "all 4 methods agree"}, "structures_in_r²SCAN+rVV10": {"surface_cell_ang": [[11.31, 0.0], [0.0, 11.31]], "flat": {"shape": "planar", "raised_atoms": 0, "distances_between_neighbours_ang": [2.94, 3.02, 3.06, 3.17], "each_atom's_nearest_in_the_slab_ang": ["Ge 2.69, Ge 2.79, Ge 3.00", "Ge 2.77, Ge 2.83, Ge 3.02, Ge 3.09, Ge 3.09, Ge 3.09", "Ge 2.66, Ge 2.69, Ge 2.97", "Ge 2.58, Ge 2.64"], "heights_over_the_clean_slab's_highest_atom_but_H_ang": [1.1, -0.64, 1.17, 1.26], "largest_move_of_a_slab_atom_but_H_ang": 0.96, "atoms'_Hirshfeld_moments_muB": [0.0, 0.0, 0.0, 0.0], "moment_of_the_cell_muB": 0.0, "highest_filled_and_lowest_empty_level_on_the_mesh_from_the_vacuum_eV": [-4.13, -3.57], "binding_within_the_cluster_lifted_off_and_frozen_eV": 0.79, "binding_of_that_frozen_cluster_to_the_slab_eV": 7.42, "distance_to_its_periodic_image_ang": 7.2, "atoms_from_its_middle_ang": ["Mg -0.62 -0.19 0.38", "Mg 1.85 0.24 -1.36", "Mg 1.56 -2.16 0.45", "Mg -2.79 2.11 0.54"], "nearest_slab_atoms_ang": ["Ge -4.77 1.40 -0.96", "Ge -1.95 4.13 -0.95", "Ge 0.97 -4.34 -0.96", "Ge -2.87 -0.41 -1.09", "Ge 3.83 -1.63 -0.88", "Ge -0.14 2.21 -0.95", "Ge 2.00 -2.57 -2.46", "Ge -1.00 0.41 -2.53", "Ge 4.80 0.25 -2.29", "Ge 1.79 3.18 -2.31", "Ge 0.49 -1.11 -3.81", "Ge 3.35 1.75 -3.70", "Ge -3.66 3.09 -2.44"]}, "heaped": {"shape": "three-dimensional", "raised_atoms": 1, "distances_between_neighbours_ang": [2.88, 2.89, 3.0, 3.06], "each_atom's_nearest_in_the_slab_ang": ["Ge 2.64, Ge 2.65, Ge 2.76, Ge 2.84, Ge 2.89, Ge 2.91", "Ge 2.55", "Ge 2.58, Ge 2.79", "Ge 2.78, Ge 2.96"], "heights_over_the_clean_slab's_highest_atom_but_H_ang": [-1.55, 1.31, 1.27, 1.32], "largest_move_of_a_slab_atom_but_H_ang": 0.98, "atoms'_Hirshfeld_moments_muB": [0.0, 0.0, 0.0, 0.0], "moment_of_the_cell_muB": 0.0, "highest_filled_and_lowest_empty_level_on_the_mesh_from_the_vacuum_eV": [-4.02, -3.45], "binding_within_the_cluster_lifted_off_and_frozen_eV": 1.05, "binding_of_that_frozen_cluster_to_the_slab_eV": 6.14, "distance_to_its_periodic_image_ang": 8.4, "atoms_from_its_middle_ang": ["Mg -1.02 -0.83 -2.14", "Mg 0.20 2.05 0.72", "Mg 1.85 -0.53 0.68", "Mg -1.03 -0.69 0.73"], "nearest_slab_atoms_ang": ["Ge -0.20 4.05 -0.81", "Ge 3.75 0.17 -0.92", "Ge -2.53 -2.37 -3.67", "Ge 0.46 0.73 -3.70", "Ge 0.66 -2.57 -0.80", "Ge -2.76 0.91 -0.74", "Ge -3.90 -0.74 -2.30", "Ge 1.88 -0.84 -2.31", "Ge -1.03 -0.83 -5.07", "Ge -1.04 2.13 -2.24", "Ge -1.08 -3.85 -2.20"]}}, "states_in_HSE06+D3(BJ)": {"flat": {"moment_of_the_cell_muB": 0.0, "highest_filled_and_lowest_empty_level_on_the_mesh_from_the_vacuum_eV": [-4.19, -3.36]}, "heaped": {"moment_of_the_cell_muB": 0.0, "highest_filled_and_lowest_empty_level_on_the_mesh_from_the_vacuum_eV": [-4.1, -3.23]}, "clean slab": {"band_edges_from_the_vacuum_on_a_2x2_mesh_through_Gamma_eV": [-5.05, -4.41]}, "D3's_part_of_heaped_less_flat_which_can_jump_with_coordination_eV": -0.13}, "lone_adatom": {"binding_against_the_free_atom_eV": {"r²SCAN+rVV10": 1.93, "PBEsol": 1.78, "rev-vdW-DF2": 1.51, "HSE06+D3(BJ)": 1.76}, "in_r²SCAN+rVV10": {"each_atom's_nearest_in_the_slab_ang": ["Ge 2.60, Ge 2.67"], "heights_over_the_clean_slab's_highest_atom_but_H_ang": [0.41], "largest_move_of_a_slab_atom_but_H_ang": 0.74, "bader_charge_e": 1.36, "atoms'_Hirshfeld_moments_muB": [0.0], "moment_of_the_cell_muB": 0.0, "highest_filled_and_lowest_empty_level_on_the_mesh_from_the_vacuum_eV": [-4.7, -4.23]}}, "free_atom's_unpaired_electrons": {"r²SCAN+rVV10": 0.0, "PBEsol": 0.0, "rev-vdW-DF2": 0.0, "HSE06+D3(BJ)": 0.0}, "bulk_metal_cohesive_energy_eV": {"r²SCAN+rVV10": 1.82, "PBEsol": 1.72, "rev-vdW-DF2": 1.37}, "clean_slab_in_r²SCAN+rVV10": {"band_edges_from_the_vacuum_on_a_2x2_mesh_through_Gamma_eV": [-4.95, -4.65]}, "other_runs": "Those of the lone adatom, the clean slab and the other references are in this pair's record of two atoms, and each smaller cluster's in its own.", "notes_on_the_results": {"doubts": ["Under the flat cluster of 3, a slab atom over 4.5 Å away moved by 1.0 Å, so its energy may include a change of the surface itself.", "An atom of the flat cluster lies 0.6 Å below the slab's highest atom but H, and so in the surface or a hollow of it.", "Under the heaped cluster, a slab atom over 4.5 Å away moved by 1.0 Å, so its energy may include a change of the surface itself.", "An atom of the heaped cluster lies 1.6 Å below the slab's highest atom but H, and so in the surface or a hollow of it."]}, "run_times": ["relaxations with a learned potential, and not DFT, 5 runs (76 atoms): 1 to 14 s each on one shared H100.", "search for a cluster's structures on the learned potential PET-MAD-S v1.6.0 (76 atoms): 632 s on 8 vCPUs (AMD EPYC).", "search for a cluster's structures on the learned potential PET-OMat-S v1.0.0 (76 atoms): 325 s on 8 vCPUs (AMD EPYC).", "r²SCAN+rVV10 points of a first look at a cluster, in the DFT code, 6 runs (76 atoms): 11 to 15 s each on one H100.", "r²SCAN+rVV10 points of a first look at a cluster (first steps chosen on PET-MAD-S v1.6.0, corrected to them), in the DFT code, 9 runs (76 atoms): 19 to 39 s each on one H100.", "r²SCAN+rVV10 points of a first look at a cluster (first steps chosen on PET-OMat-S v1.0.0, corrected to them), in the DFT code, 12 runs (76 atoms): 17 to 35 s each on one H100.", "r²SCAN+rVV10 points that relax a cluster (first steps chosen on PET-OMat-S v1.0.0, corrected to them), in the DFT code, 7 runs (76 atoms): 17 to 34 s each on one H100.", "r²SCAN+rVV10 points that relax a cluster, in the DFT code (76 atoms): 8 s on one H100.", "r²SCAN+rVV10 points that relax a cluster (first steps chosen on PET-MAD-S v1.6.0, corrected to them), in the DFT code, 2 runs (76 atoms): 31 s each on one H100.", "r²SCAN+rVV10 points that relax a cluster, with the search for lower states (first steps chosen on PET-OMat-S v1.0.0, corrected to them), in the DFT code, 3 runs (76 atoms): 26 to 34 s each on one H100.", "r²SCAN+rVV10 points that relax a cluster, with the search for lower states, in the DFT code (76 atoms): 24 s on one H100.", "search for a cluster's structures at the lone adatom's depth, on the learned potential PET-MAD-S v1.6.0, 3 runs (76 atoms): 123 to 165 s each on 16 vCPUs (AMD EPYC).", "search for a cluster's structures at the lone adatom's depth, on the learned potential PET-OMat-S v1.0.0, 3 runs (76 atoms): 75 to 117 s each on 16 vCPUs (AMD EPYC, Intel Xeon).", "PBEsol points that relax a cluster, with the search for lower states (first steps chosen on PET-OMat-S v1.0.0, corrected to them), in the DFT code, 2 runs (76 atoms): 23 s each on one H100.", "rev-vdW-DF2 points that relax a cluster, with the search for lower states (first steps chosen on PET-OMat-S v1.0.0, corrected to them), in the DFT code, 2 runs (76 atoms): 25 s each on one H100.", "HSE06+D3(BJ) single point of a cluster on its slab, with the search for lower states, in the DFT code, 2 runs (76 atoms): 46 to 48 s each on one H100.", "r²SCAN+rVV10 single points of a cluster lifted off its slab, with the search for lower states, in the DFT code, 2 runs (4 atoms): 11 to 16 s each on one H100."]}